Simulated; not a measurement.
{"material": "Pm-3m SrTiO₃(100) on I4₁/a SrZnF₄(001)", "family": "junctions of semiconductors and insulators", "design": {"substrate": "SrZnF4", "film": "SrTiO3", "fit": 1}, "method": "One abrupt interface between two stoichiometric slabs in vacuum, at 0 K, with the film strained to the substrate. Indices are on the axes of each space group's standard setting. Each crystal was relaxed beforehand in r²SCAN+rVV10 in VASP. The learned potential PET-MAD ranked its faces and endings, and with D3 chose the arrangement, and but for magnetic metals and some other magnets set the film's thinning and inner displacements and each slab's far face, which DFT holds as they are. r²SCAN+rVV10 in our DFT code (PAW, 480 eV, dipole correction) relaxed up to 6 Å on each side of the interface, and the same atoms of each slab alone, for up to three pairs of endings. The values are those of the pair with the highest work of separation less the cost of its two cuts, which is the potential's less what the bare slabs gain in DFT. Band edges are those of the unstrained bulk crystals in HSE06, plus any spin–orbit shift from r²SCAN in VASP, lined up by the atoms' potentials in each slab's middle, and followed to the interface along any field there.", "check_against_measurements": {"summary": "The valence offsets were compared with published measurements on 103 pairs, whatever face was measured, and the conduction offsets on 40, many of them derived from measured gaps. They were 0.91 and 0.93 eV off (root mean square). Half of the valence offsets were within 0.38 eV, but 19 missed by over 1 eV, and the worst by 3.9 eV. Sorted afterwards, those with a face that is said to be made neutral by a partly filled plane, or with a warning of a field, did no better than predicting no change, and those with a gap of over 6 eV were about 1.2 eV off. The work and the dipole are unchecked. About a fifth of the library was added after this comparison: most of its magnets, ordered alloys and semimetals, every crystal of over 24 atoms, and those with Pr, Nd or a noble gas.", "properties": {"valence offset": {"bar": "missed, with a mean error in a change of 0.92 eV, against a bar of 0.35 and 1.76 for predicting no change", "least_change_taken_as_resolved": "0.95 eV"}, "conduction offset": {"bar": "missed, with a mean error in a change of 0.70 eV, against a bar of 0.35 and 1.42 for predicting no change", "least_change_taken_as_resolved": "0.95 eV"}}}, "known_limit": "Our DFT code often warns that a k-mesh, which is shifted off Γ, lacks the crystal's symmetry. For 107 bulk crystals with that warning, the HSE06 gaps were within 0.1 eV of VASP's. Its effect on the slabs is untested.", "warnings": ["Nothing tests how far the two crystals would react in time, or whether this interface could be grown. Other faces, endings or oxygen contents can give very different values."], "caution": "Some of these results are doubtful; see the notes after them.", "substrate": {"formula": "SrZnF4", "space_group": "I4_1/a", "lattice_lengths_A": [5.427, 5.427, 11.55], "face": "(001)", "cells_in_the_ending": 1, "outer_planes_before_relaxing": "F₂, SrZn at 1.0 Å, F₂ at 2.0 Å, F₂ at 2.9 Å", "on_the_relaxed_bare_face": "each element's outermost atom lies at a depth of 0.0 Å for F, 0.9 Å for Zn and 1.0 Å for Sr", "hse06_gap_eV": 7.66, "r2scan_rvv10_gap_without_spin_orbit_coupling_eV": 5.89, "spin_orbit_coupling_included": true, "bare_ionisation_energy_eV": 10.04, "bare_electron_affinity_eV": 2.38}, "film": {"formula": "SrTiO3", "space_group": "Pm-3m", "lattice_lengths_A": [3.902, 3.902, 3.902], "face": "(100)", "cells_in_the_ending": 1, "outer_planes_before_relaxing": "TiO₂, SrO at 2.0 Å", "on_the_relaxed_bare_face": "each element's outermost atom lies at a depth of 0.0 Å for O, 0.1 Å for Ti and 1.8 Å for Sr", "note": "The lattice lengths are the unstrained crystal's, and the bare levels the strained film's.", "hse06_gap_eV": 3.34, "r2scan_rvv10_gap_without_spin_orbit_coupling_eV": 2.27, "spin_orbit_coupling_included": true, "bare_ionisation_energy_eV": 7.15, "bare_electron_affinity_eV": 3.81}, "fit": "2 cells of SrTiO₃(100) on 1 of SrZnF₄(001), with [01-1] along [100], in 29.4 Å² and 92 atoms; the film is strained by −1.7% and −1.7% in the plane and +1.2% along its normal", "values": {"valence_offset_eV": 2.59, "conduction_offset_eV": -1.73, "work_of_separation_J_per_m2": 1.35, "shortest_distance_across_A": 2.05, "interface_dipole_eV": -0.3, "alignment": "straddling (type I), with the lower conduction edge in SrTiO₃ and the higher valence edge in SrTiO₃"}, "standard_errors": {}, "definitions": {"valence_offset_eV": "The film's valence edge less the substrate's.", "conduction_offset_eV": "The film's conduction edge less the substrate's.", "work_of_separation_J_per_m2": "The energy to part the interface into two relaxed slabs, with the film still strained.", "shortest_distance_across_A": "The shortest distance between an atom of the substrate and one of the film.", "interface_dipole_eV": "How far joining raises the film's levels against the substrate's, from where a common vacuum level puts them."}, "search": ["the learned potential PET-MAD, with D3's dispersion, relaxed 32 placings of 2 pairs of endings, and has a work of separation of 1.41 J/m² for this one", "SrZnF₄ ends, before relaxing and in one cell of its face, in F₂, SrZn at 1.0 Å, F₂ at 2.0 Å, F₂ at 2.9 Å", "SrTiO₃ ends, before relaxing and in one cell of its face, in TiO₂, SrO at 2.0 Å"], "other_endings": ["in the same DFT with SrTiO₃ ending in SrO, TiO₂ at 2.0 Å, which ranks 0.22 J/m² behind: valence offset +3.17 eV, conduction offset −1.15 eV, dipole −2.44 eV and work of separation 1.14 J/m², with a bare ionisation energy of 4.43 eV for SrTiO₃ and O–Zn nearest across (its joined cell's furthest atom, of F, moved 1.17 Å)"], "bonding": "shortest distance across 2.05 Å (Ti–F, the film's atom first); contacts within 1.17 times their covalent radii and 0.7 Å of both atoms' shortest: Ti–F 6.8 per nm² at 2.05–2.06 Å, O–Sr 10.2 per nm² at 2.57–3.01 Å", "structure": {"cell_A": [[5.427, 0.0, 0.0], [0.0, 5.427, 0.0], [0.0, 0.0, 51.84]], "symbols": "F F Sr Zn F F F F Sr Zn F F F F Sr Zn F F F F Sr Zn F F F F Sr Zn F F F F Sr Zn F F F F Sr Zn F F Sr O Ti O O Sr O Ti O O Sr O Ti O O Sr O Ti O O Sr O Ti O O Sr O Ti O O Sr O Ti O O Sr O Ti O O Sr O Ti O O Sr O Ti O O", "substrate_atoms": 42, "positions_from_the_learned_potential_A": [[1.06, 4.15, 6.66], [4.37, 1.28, 6.66], [2.71, 2.71, 7.61], [5.43, 5.43, 7.56], [4.06, 4.49, 8.57], [1.38, 0.93, 8.56], [1.4, 3.59, 9.53], [4.04, 1.83, 9.53], [2.71, 5.42, 10.49], [5.43, 2.71, 10.5], [4.53, 4.09, 11.49], [0.9, 1.33, 11.49], [3.62, 1.35, 12.39], [1.8, 4.08, 12.39], [0.0, 0.0, 13.39], [2.71, 2.71, 13.39], [1.35, 1.8, 14.39], [4.08, 3.62, 14.39], [4.08, 0.91, 15.28], [1.35, 4.52, 15.28], [0.0, 2.71, 16.28], [2.71, 0.0, 16.28], [1.8, 1.37, 17.28], [3.62, 4.06, 17.28], [0.91, 4.06, 18.16], [4.52, 1.37, 18.16], [2.71, 2.71, 19.17], [0.0, 0.0, 19.17], [4.06, 4.52, 20.17], [1.37, 0.91, 20.17], [1.25, 3.63, 20.96], [4.0, 1.86, 21.17], [2.68, 5.4, 22.01], [0.02, 2.74, 22.15], [4.17, 3.81, 23.26], [0.78, 1.17, 23.02], [3.51, 1.22, 24.12], [1.37, 3.87, 23.52], [5.41, 5.27, 25.06], [2.57, 2.77, 24.57], [0.81, 2.21, 25.49], [3.0, 4.44, 25.51], [0.46, 4.8, 44.99], [0.45, 2.08, 45.18], [0.46, 2.08, 43.25], [1.81, 3.43, 43.21], [4.52, 3.43, 43.21], [0.46, 4.8, 41.19], [0.45, 2.08, 41.23], [0.46, 2.08, 39.27], [1.81, 3.44, 39.27], [4.53, 3.44, 39.27], [0.46, 4.79, 37.3], [0.46, 2.08, 37.3], [0.46, 2.08, 35.32], [1.81, 3.44, 35.32], [4.53, 3.44, 35.32], [0.46, 4.79, 33.35], [0.46, 2.08, 33.35], [0.43, 2.09, 31.38], [1.67, 3.58, 31.32], [4.37, 3.28, 31.39], [0.44, 4.82, 29.35], [0.36, 2.0, 29.41], [0.42, 2.16, 27.5], [1.9, 3.35, 27.68], [4.65, 3.54, 27.43], [3.17, 2.08, 44.99], [3.17, 4.79, 45.18], [3.17, 4.79, 43.25], [4.53, 0.72, 43.21], [1.81, 0.72, 43.21], [3.17, 2.08, 41.19], [3.17, 4.79, 41.23], [3.17, 4.79, 39.27], [4.53, 0.72, 39.27], [1.81, 0.72, 39.27], [3.17, 2.08, 37.3], [3.17, 4.79, 37.3], [3.17, 4.79, 35.32], [4.53, 0.72, 35.32], [1.81, 0.72, 35.32], [3.17, 2.08, 33.35], [3.17, 4.79, 33.35], [3.16, 4.82, 31.38], [4.69, 0.56, 31.44], [1.97, 0.87, 31.37], [3.16, 2.09, 29.37], [3.27, 4.88, 29.42], [3.1, 4.84, 27.52], [4.47, 0.79, 27.26], [1.72, 0.61, 27.47]], "relaxed_positions_A": [[1.06, 4.15, 6.66], [4.37, 1.28, 6.66], [2.71, 2.71, 7.61], [5.43, 5.43, 7.56], [4.06, 4.49, 8.57], [1.38, 0.93, 8.56], [1.4, 3.59, 9.53], [4.04, 1.83, 9.53], [2.71, 5.42, 10.49], [5.43, 2.71, 10.5], [4.53, 4.09, 11.49], [0.9, 1.33, 11.49], [3.62, 1.35, 12.39], [1.8, 4.08, 12.39], [0.0, 0.0, 13.39], [2.71, 2.71, 13.39], [1.35, 1.8, 14.39], [4.08, 3.62, 14.39], [4.08, 0.91, 15.28], [1.35, 4.52, 15.28], [0.0, 2.71, 16.28], [2.71, 0.0, 16.28], [1.8, 1.37, 17.28], [3.62, 4.06, 17.28], [0.91, 4.06, 18.16], [4.52, 1.37, 18.16], [2.71, 2.71, 19.17], [0.0, 0.0, 19.17], [4.06, 4.52, 20.17], [1.37, 0.91, 20.17], [1.25, 3.63, 20.95], [4.02, 1.85, 21.15], [2.69, 5.4, 22.02], [0.02, 2.73, 22.15], [4.19, 3.82, 23.24], [0.77, 1.14, 23.0], [3.51, 1.23, 24.09], [1.38, 3.86, 23.5], [5.41, 5.25, 25.07], [2.57, 2.76, 24.6], [0.81, 2.21, 25.46], [3.0, 4.45, 25.48], [0.45, 4.81, 44.98], [0.44, 2.09, 45.16], [0.45, 2.09, 43.24], [1.8, 3.45, 43.2], [4.51, 3.45, 43.2], [0.45, 4.81, 41.18], [0.44, 2.09, 41.21], [0.44, 2.09, 39.26], [1.8, 3.45, 39.26], [4.51, 3.45, 39.26], [0.44, 4.81, 37.28], [0.44, 2.09, 37.28], [0.44, 2.09, 35.31], [1.8, 3.45, 35.31], [4.51, 3.45, 35.31], [0.44, 4.81, 33.33], [0.44, 2.09, 33.33], [0.43, 2.1, 31.37], [1.66, 3.59, 31.3], [4.37, 3.3, 31.37], [0.43, 4.83, 29.34], [0.35, 2.02, 29.39], [0.41, 2.17, 27.48], [1.9, 3.35, 27.65], [4.65, 3.57, 27.39], [3.16, 2.1, 44.98], [3.16, 4.8, 45.16], [3.16, 4.81, 43.24], [4.51, 0.73, 43.2], [1.8, 0.73, 43.2], [3.16, 2.1, 41.18], [3.16, 4.8, 41.21], [3.16, 4.81, 39.26], [4.51, 0.74, 39.26], [1.8, 0.74, 39.26], [3.16, 2.09, 37.28], [3.16, 4.81, 37.28], [3.16, 4.81, 35.31], [4.51, 0.74, 35.31], [1.8, 0.74, 35.31], [3.16, 2.09, 33.33], [3.16, 4.81, 33.33], [3.16, 4.82, 31.37], [4.67, 0.58, 31.42], [1.95, 0.88, 31.36], [3.15, 2.1, 29.35], [3.25, 4.89, 29.39], [3.09, 4.86, 27.49], [4.44, 0.81, 27.23], [1.69, 0.6, 27.43]], "largest_force_eV_per_A": 0.031}, "notes_on_the_results": {"warnings": ["The slab of SrTiO₃ carries a field, by which its levels are put 0.12 eV higher at the interface than in its middle. The values are less sure for that.", "The joined cell has rearranged, moving an atom of F in SrZnF₄ by 1.4 Å, and another search could end elsewhere."]}, "run_times": ["structure search with the learned potential PET-MAD and D3 (92 atoms): 193 s on 16 vCPUs (AMD EPYC).", "r²SCAN+rVV10 potentials and edges of a bulk crystal in our DFT code, 2 runs (5 to 12 atoms): 4 to 11 s each on 16 vCPUs (AMD EPYC, Intel Xeon).", "HSE06 band edges of a bulk crystal in our DFT code, 2 runs (5 to 12 atoms): 5 to 19 s each on 16 vCPUs (AMD EPYC, Intel Xeon).", "r²SCAN+rVV10 relaxation of a slab in our DFT code, 5 runs (42 to 92 atoms): 35 to 415 s each on 16 vCPUs (AMD EPYC).", "r²SCAN+rVV10 single point of a slab in our DFT code, 5 runs (42 to 92 atoms): 27 to 81 s each on 16 vCPUs (AMD EPYC)."]}